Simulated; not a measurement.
{"series": "Adsorption of the fluorocarbons on bare Cu₂O(111)", "what_changes": "the carbon frame", "about": "These values are gathered from the members' own records, and the series may have further members that aren't given here. A pair of members is compared in the methods that have both. The methods disagree on it if two put it in opposite orders, each by more than any stated margin, and it's otherwise too close to tell if one is within that margin. Signs are counted likewise. A percentage is null where the mean size is within the margin. Agreement between methods doesn't show that they're right.", "quantities": [{"quantity": "adsorption energy, in eV", "methods_and_checks": ["Plane-wave PAW DFT, with one adsorbate in a periodic slab's cell. A learned potential proposed the poses, r²SCAN+rVV10 relaxed the best, and the other functionals took its lowest structure, which they relaxed again on metals and left as it was elsewhere, so another form may be lower in them. Each value is for the lowest structure found in which the adsorbate stays whole, counted from the clean slab and the free adsorbate, and is negative for binding. A member that reacted in every start, or in effect in its lowest structure, is missing. Reactions weren't searched for and no barrier was calculated, so a member with no remark on a lower product may be only metastable too. Members can also differ in their cell, as each one's coverage shows, and unlike surfaces in their slab's thickness and in how fully they're ended."], "members": [{"member": "CF4", "note": "0.8 per nm²; no bond to the surface; counted from a metastable form of the clean slab; its class is unchecked against measurements", "r²SCAN+rVV10": -0.28, "rev-vdW-DF2": -0.14, "RPBE-D3": -0.16, "HSE06-D3": -0.19, "ωB97M-V": -0.24}, {"member": "C4F6", "note": "0.8 per nm²; C bonded to the surface's O at 1.31 Å, with 4 Cu–O bonds of the slab opened; counted from a metastable form of the clean slab; its class is unchecked against measurements", "r²SCAN+rVV10": -2.43, "rev-vdW-DF2": -1.94, "RPBE-D3": -2.03, "HSE06-D3": -2.27, "ωB97M-V": -2.18}, {"member": "C4F8", "note": "0.8 per nm²; no bond to the surface; counted from a metastable form of the clean slab; its class is unchecked against measurements", "r²SCAN+rVV10": -0.51, "rev-vdW-DF2": -0.28, "RPBE-D3": -0.26, "HSE06-D3": -0.38, "ωB97M-V": -0.44}], "agreement": {"margin": 0.05, "all methods": {"on_each_member's_sign": {"agree": 3, "disagree": 0}, "on_each_pair's_order": {"agree": 3, "disagree": 0}}, "rev-vdW-DF2 against r²SCAN+rVV10": {"on_each_member's_sign": {"agree": 3, "disagree": 0}, "on_each_pair's_order": {"agree": 3, "disagree": 0}, "mean_difference": 0.287, "mean_absolute_difference_as_percent_of_the_mean_size": 26.7, "mean_absolute_difference_in_changes_between_members_as_percent_of_their_mean_size": 16.3}, "RPBE-D3 against r²SCAN+rVV10": {"on_each_member's_sign": {"agree": 3, "disagree": 0}, "on_each_pair's_order": {"agree": 3, "disagree": 0}, "mean_difference": 0.257, "mean_absolute_difference_as_percent_of_the_mean_size": 23.9, "mean_absolute_difference_in_changes_between_members_as_percent_of_their_mean_size": 13.0}, "HSE06-D3 against r²SCAN+rVV10": {"on_each_member's_sign": {"agree": 3, "disagree": 0}, "on_each_pair's_order": {"agree": 3, "disagree": 0}, "mean_difference": 0.127, "mean_absolute_difference_as_percent_of_the_mean_size": 11.8, "mean_absolute_difference_in_changes_between_members_as_percent_of_their_mean_size": 3.3}, "ωB97M-V against r²SCAN+rVV10": {"on_each_member's_sign": {"agree": 3, "disagree": 0}, "on_each_pair's_order": {"agree": 3, "disagree": 0}, "mean_difference": 0.12, "mean_absolute_difference_as_percent_of_the_mean_size": 11.2, "mean_absolute_difference_in_changes_between_members_as_percent_of_their_mean_size": 9.8}}}]}